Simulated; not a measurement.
{"material": "P-6m2 TaN(10-10) on Pm-3m CsPbBr₃(100)", "family": "metals on semiconductors and insulators", "design": {"substrate": "CsPbBr3 Pm-3m", "film": "TaN P-6m2", "fit": 1}, "method": "One abrupt interface between two stoichiometric slabs in vacuum, at 0 K, with the film strained to the substrate. Indices are on the axes of each space group's standard setting. Each crystal was relaxed beforehand in r²SCAN+rVV10 in VASP. The learned potential PET-MAD ranked its faces and endings, and with D3 chose the arrangement, and but for magnetic metals and some other magnets set the film's thinning and inner displacements and each slab's far face, which DFT holds as they are. r²SCAN+rVV10 in our DFT code (PAW, 480 eV, dipole correction) relaxed up to 6 Å on each side of the interface, and the same atoms of each slab alone, for up to three pairs of endings. The values are those of the pair with the highest work of separation less the cost of its two cuts, which is the potential's less what the bare slabs gain in DFT. Band edges are those of the unstrained bulk crystals in HSE06, plus any spin–orbit shift, lined up by the atoms' potentials in each slab's middle, and followed to the interface along any field there. The spin–orbit shifts of CsPbBr₃ are HSE06's own, on that build. They're how far the whole zone's edges move, against the mean potential, when the coupling is turned on.", "check_against_measurements": {"summary": "The barriers were compared with published measurements on 249 pairs, whatever face was measured and with a pair's two barriers related by its measured gap, and were 0.45 eV off for electrons and 0.53 for holes (root mean square), with the largest misses on wide gaps. Their differences between two substrates under one metal beat predicting none, though for electrons only narrowly without the gaps of over 5 eV, but those between two metals on one substrate didn't: they were 0.44 eV off against 0.38, though 70% of those measured at 0.2 eV or more had the right sign. The works were compared with those of 62 pairs, mostly from liquid drops on ceramics or glass and then raised by 28% (the median by which the solid metals' calculated surface energies exceed their liquids' measured surface tensions), and were 0.76 J/m² too high on average, most of all on nitrides, SiC and diamond, and their differences were worse than predicting none (1.04 against 0.54 J/m²). The dipole is unchecked. Where two metals' barriers were calculated to differ by 0.65 eV or more, the measured difference was typically a third of that, so a ranking of metals is the calculation's, and may not hold in real contacts. The 25 electron barriers that were calculated at 0.6 eV or less, with 1.5 eV or more for holes, were 0.5 eV too low on average. About a fifth of the library was added after this comparison: most of its magnets, ordered alloys and semimetals, every crystal of over 24 atoms, and those with Pr, Nd or a noble gas. Eleven electron barriers with those metals, seven of them Cr's, were then 0.77 eV off, or 0.43 without Cr on BN, which was 2.2 eV too low. Three more were stopped unfinished.", "properties": {"electron barrier": {"bar": "missed, with an error in a change of substrate of 0.63 eV, against a bar of 0.40 and 1.31 for predicting no change", "least_change_taken_as_resolved": "0.65 eV"}, "hole barrier": {"bar": "missed, with an error in a change of substrate of 0.80 eV, against a bar of 0.40 and 1.71 for predicting no change", "least_change_taken_as_resolved": "0.8 eV"}}, "failed": {"a barrier's change between two metals on one substrate": "an error of 0.44 eV, against a bar of 0.40 and 0.38 for predicting no change", "work of separation": "an error in a change of 1.04 J/m², against a bar of 0.45 and 0.54 for predicting no change"}}, "known_limit": "Against measurements of liquid metals on crystals with a gap, this method's works of separation did worse than predicting no change. They are those of ideal, clean faces, and can be many times the measured ones, above all on diamond, SiC and nitrides.", "warnings": ["Nothing tests how far the two crystals would react in time, or whether this interface could be grown. Other faces, endings or oxygen contents can give very different values."], "caution": "Some of these results are doubtful; see the notes after them.", "substrate": {"formula": "CsPbBr3", "space_group": "Pm-3m", "lattice_lengths_A": [5.88, 5.88, 5.88], "face": "(100)", "cells_in_the_ending": 1, "outer_planes_before_relaxing": "PbBr₂, CsBr at 2.9 Å", "on_the_relaxed_bare_face": "each element's outermost atom lies at a depth of 0.0 Å for Pb, 0.3 Å for Br and 2.8 Å for Cs", "hse06_gap_eV": 0.8, "r2scan_rvv10_gap_without_spin_orbit_coupling_eV": 1.89, "spin_orbit_coupling_included": true, "bare_ionisation_energy_eV": 4.95, "bare_electron_affinity_eV": 4.15}, "film": {"formula": "TaN", "space_group": "P-6m2", "lattice_lengths_A": [2.931, 2.931, 2.881], "face": "(10-10)", "cells_in_the_ending": 1, "outer_planes_before_relaxing": "N, Ta at 0.8 Å, N at 2.5 Å", "on_the_relaxed_bare_face": "each element's outermost atom lies at a depth of 0.0 Å for N and 0.6 Å for Ta", "note": "The lattice lengths are the unstrained crystal's, and the bare levels the strained film's.", "bare_work_function_eV": 5.4}, "fit": "4 cells of TaN(10-10) on 1 of CsPbBr₃(100), with [1-210] along [010], in 34.6 Å² and 60 atoms; the film is strained by +2.1% and +0.3% in the plane and −0.3% along its normal", "values": {"electron_barrier_eV": 0.77, "hole_barrier_eV": 0.03, "work_of_separation_J_per_m2": 0.49, "shortest_distance_across_A": 3.19, "interface_dipole_eV": 0.48}, "standard_errors": {"electron_barrier_eV": 0.2, "hole_barrier_eV": 0.2, "interface_dipole_eV": 0.2}, "definitions": {"electron_barrier_eV": "The substrate's conduction edge less the Fermi level.", "hole_barrier_eV": "The Fermi level less the substrate's valence edge.", "work_of_separation_J_per_m2": "The energy to part the interface into two relaxed slabs, with the film still strained.", "shortest_distance_across_A": "The shortest distance between an atom of the substrate and one of the film.", "interface_dipole_eV": "How far joining raises the film's levels against the substrate's, from where a common vacuum level puts them.", "standard_errors": "Rough allowances for tied endings, a field in a slab, charge in r²SCAN's bands or a semimetal's gap on the k-mesh. They aren't statistical, and leave out the method's own error."}, "search": ["the learned potential PET-MAD, with D3's dispersion, relaxed 32 placings of 2 pairs of endings, and has a work of separation of 0.46 J/m² for this one", "CsPbBr₃ ends, before relaxing and in one cell of its face, in PbBr₂, CsBr at 2.9 Å", "TaN ends, before relaxing and in one cell of its face, in N, Ta at 0.8 Å, N at 2.5 Å"], "other_endings": ["in the same DFT with CsPbBr₃ ending in CsBr, PbBr₂ at 2.9 Å, which ranks 0.16 J/m² behind: electron barrier 0.76 eV, hole barrier 0.04 eV, dipole +0.93 eV and work of separation 0.33 J/m², with a bare ionisation energy of 4.51 eV for CsPbBr₃ and Ta–Br nearest across (its joined cell's furthest atom, of Cs, moved 0.53 Å; less sure, for charge in r²SCAN's own bands)"], "bonding": "shortest distance across 3.19 Å (Ta–Pb, the film's atom first); contacts within 1.17 times their covalent radii and 0.7 Å of both atoms' shortest: Ta–Pb 2.9 per nm² at 3.19 Å", "structure": {"cell_A": [[5.88, 0.0, 0.0], [0.0, 5.88, 0.0], [0.0, 0.0, 48.0]], "symbols": "Cs Br Pb Br Br Cs Br Pb Br Br Cs Br Pb Br Br Cs Br Pb Br Br Ta N Ta N Ta N Ta N Ta N Ta N Ta N Ta N Ta N Ta N Ta N Ta N Ta N Ta N Ta N Ta N Ta N Ta N Ta N Ta N", "substrate_atoms": 20, "positions_from_the_learned_potential_A": [[5.87, 5.88, 7.7], [2.91, 2.93, 7.05], [2.93, 2.94, 9.95], [5.87, 2.93, 10.15], [2.92, 5.88, 10.14], [0.0, 0.0, 13.02], [2.94, 2.94, 13.02], [2.94, 2.94, 15.96], [0.0, 2.94, 15.96], [2.94, 0.0, 15.96], [0.0, 0.0, 18.9], [2.94, 2.94, 18.9], [2.94, 2.94, 21.84], [0.0, 2.94, 21.84], [2.94, 0.0, 21.84], [5.88, 5.86, 24.93], [2.9, 2.91, 24.78], [2.91, 2.93, 27.69], [5.85, 2.9, 27.31], [2.91, 5.85, 27.31], [2.9, 5.83, 40.95], [1.43, 4.36, 40.15], [1.43, 5.83, 38.46], [5.84, 4.36, 37.61], [2.9, 5.83, 35.94], [1.44, 4.36, 35.09], [1.44, 5.83, 33.4], [5.85, 4.36, 32.57], [5.84, 5.83, 30.82], [1.44, 4.36, 30.2], [5.84, 5.83, 40.95], [4.37, 4.36, 40.15], [4.37, 5.83, 38.46], [2.9, 4.36, 37.61], [5.84, 5.83, 35.94], [4.38, 4.36, 35.09], [4.37, 5.83, 33.4], [2.9, 4.36, 32.59], [2.9, 5.83, 30.76], [4.37, 4.36, 30.21], [2.9, 2.89, 40.95], [1.43, 1.42, 40.15], [1.43, 2.89, 38.46], [5.84, 1.42, 37.61], [2.9, 2.89, 35.94], [1.44, 1.42, 35.09], [1.43, 2.89, 33.4], [5.85, 1.42, 32.58], [5.85, 2.89, 30.75], [1.44, 1.42, 30.21], [5.84, 2.89, 40.95], [4.37, 1.42, 40.15], [4.37, 2.89, 38.46], [2.9, 1.42, 37.61], [5.84, 2.89, 35.94], [4.38, 1.42, 35.09], [4.38, 2.89, 33.4], [2.91, 1.42, 32.59], [2.91, 2.89, 30.86], [4.37, 1.42, 30.21]], "relaxed_positions_A": [[5.87, 5.88, 7.7], [2.91, 2.93, 7.05], [2.93, 2.94, 9.95], [5.87, 2.93, 10.15], [2.92, 5.88, 10.14], [0.0, 0.0, 13.02], [2.94, 2.94, 13.02], [2.94, 2.94, 15.96], [0.0, 2.94, 15.96], [2.94, 0.0, 15.96], [0.0, 0.0, 18.9], [2.94, 2.94, 18.9], [2.94, 2.94, 21.84], [0.0, 2.94, 21.84], [2.94, 0.0, 21.84], [5.87, 5.86, 24.83], [2.91, 2.91, 24.81], [2.92, 2.92, 27.65], [5.85, 2.91, 27.3], [2.91, 5.85, 27.3], [2.9, 5.84, 40.93], [1.43, 4.36, 40.13], [1.43, 5.83, 38.45], [5.84, 4.36, 37.6], [2.9, 5.84, 35.92], [1.44, 4.36, 35.08], [1.44, 5.84, 33.38], [5.85, 4.37, 32.56], [5.85, 5.84, 30.8], [1.44, 4.36, 30.22], [5.85, 5.84, 40.93], [4.37, 4.36, 40.13], [4.37, 5.83, 38.45], [2.9, 4.36, 37.6], [5.84, 5.84, 35.92], [4.38, 4.36, 35.08], [4.38, 5.84, 33.38], [2.91, 4.37, 32.57], [2.91, 5.84, 30.76], [4.37, 4.36, 30.22], [2.9, 2.9, 40.93], [1.43, 1.42, 40.13], [1.43, 2.89, 38.45], [5.84, 1.42, 37.6], [2.9, 2.9, 35.92], [1.44, 1.42, 35.08], [1.43, 2.89, 33.39], [5.85, 1.42, 32.56], [5.85, 2.89, 30.76], [1.44, 1.43, 30.22], [5.85, 2.9, 40.93], [4.37, 1.42, 40.13], [4.37, 2.89, 38.45], [2.9, 1.42, 37.6], [5.84, 2.9, 35.92], [4.38, 1.42, 35.08], [4.38, 2.89, 33.39], [2.91, 1.42, 32.57], [2.91, 2.89, 30.85], [4.37, 1.43, 30.22]], "largest_force_eV_per_A": 0.043}, "notes_on_the_results": {"warnings": ["Alone, the slab of CsPbBr₃ carries a field, by which its bare levels were moved 0.18 eV.", "The Fermi level has reached r²SCAN's own valence band, whose carriers hold it back, so the barriers are less sure. The edges are read just behind the relaxed atoms.", "The comparison with measurements had no search of the whole zone, and took every spin–orbit shift from r²SCAN, so it doesn't test how the edges of CsPbBr₃ are found here."]}, "run_times": ["structure search with the learned potential PET-MAD and D3 (60 atoms): 142 s on 16 vCPUs (AMD EPYC).", "r²SCAN+rVV10 potentials and edges of a bulk crystal in our DFT code (5 atoms): 4 s on 16 vCPUs (AMD EPYC).", "HSE06 band edges of a bulk crystal in our DFT code (5 atoms): 9 s on 16 vCPUs (AMD EPYC).", "r²SCAN+rVV10 relaxation of a slab in our DFT code, 5 runs (20 to 60 atoms): 46 to 226 s each on 16 vCPUs (Intel Xeon).", "r²SCAN+rVV10 single point of a slab in our DFT code, 5 runs (20 to 60 atoms): 26 to 192 s each on 16 vCPUs (Intel Xeon).", "HSE06 band edges of CsPbBr₃, at listed points and over the zone, in our DFT code (5 atoms): 12 s on 16 vCPUs (Intel Xeon).", "HSE06 band edges of CsPbBr₃ over the zone, without and with spin–orbit coupling, each started from r²SCAN, in our DFT code (5 atoms): 129 s on 16 vCPUs (Intel Xeon)."]}